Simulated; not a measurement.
{"series": "Single impacts of Cl on fluorinated monoclinic HfO₂(-111), with 18.3 F per nm², along the normal, aimed at a point 0.1 Å from the highest Hf atom", "what_changes": "the impact's energy", "about": "These values are gathered from the members' own records, and the series may have further members that aren't given here. A pair of members is compared in the methods that have both. The methods disagree on it if two put it in opposite orders, each by more than any stated margin, and it's otherwise too close to tell if one is within that margin. Signs are counted likewise. A percentage is null where the mean size is within the margin. Agreement between methods doesn't show that they're right.", "quantities": [{"quantity": "the share of its energy that the projectile takes away, in %", "methods_and_checks": ["Each value is from one trajectory of a neutral atom into a slab at rest, by Born–Oppenheimer dynamics in VASP in the functional that is named. It hasn't been checked against measurements. The periodic cells are small, which can change what leaves and the damage. Such cells were tested against much larger ones with Ar, on a learned potential. Where either cell lost an atom off its top, both lost as many in about 70%. The counts of broken bonds differed by 28% of their mean. Bonds are judged by distance."], "members": [{"member": "5 eV", "note": "In r²SCAN: The Cl is reflected, and keeps 0.36 eV (7.1% of its energy). Nothing else leaves within 637 fs. No bond is left broken or new. Its own record lists a doubt.", "r²SCAN": 7.1}, {"member": "25 eV", "note": "In r²SCAN: The Cl stays, and once relaxed lies 2.0 Å above the host's top, bonded to 1 Hf (2.37 Å). Knocked off the top: F. Once relaxed, atoms of the slab that have moved by over 1 Å: 1 F (it began 1.8 Å above the host's top), of which 1 took a like atom's place. The furthest move is 3.15 Å. Bonds between its remaining atoms that are broken: 2 Hf–F. New ones: 2 Hf–F (1.90 to 2.29 Å).", "r²SCAN": 0.0}]}, {"quantity": "the projectile's greatest depth beneath the host's highest atom, in Å", "methods_and_checks": ["Each value is from one trajectory of a neutral atom into a slab at rest, by Born–Oppenheimer dynamics in VASP in the functional that is named. It hasn't been checked against measurements."], "members": [{"member": "5 eV", "note": "Its own record lists a doubt.", "r²SCAN": -2.04}, {"member": "25 eV", "r²SCAN": -1.68}]}, {"quantity": "the greatest kinetic energy of any of the slab's atoms, in eV", "methods_and_checks": ["Each value is from one trajectory of a neutral atom into a slab at rest, by Born–Oppenheimer dynamics in VASP in the functional that is named. It hasn't been checked against measurements."], "members": [{"member": "5 eV", "note": "Its own record lists a doubt.", "r²SCAN": 3.01}, {"member": "25 eV", "r²SCAN": 14.11}]}, {"quantity": "the potential energy at the step with the greatest force on the projectile, in eV", "methods_and_checks": ["Single points in VASP on structures from one r²SCAN trajectory for each member, counted from the slab at rest and the projectile far away. All the methods share those structures, and what an impact leaves is partly chance, so their agreement doesn't make a jump between members a trend. No such energy has been checked against a measurement."], "members": [{"member": "5 eV", "note": "Its own record lists a doubt.", "r²SCAN": 2.11, "r²SCAN+rVV10": 2.0, "PBEsol": 1.8, "RPBE": 2.39}, {"member": "25 eV", "r²SCAN": 9.4, "r²SCAN+rVV10": 9.24, "PBEsol": 8.68, "RPBE": 9.83}], "agreement": {"margin": 0.2, "all methods": {"on_each_member's_sign": {"agree": 2, "disagree": 0}, "on_each_pair's_order": {"agree": 1, "disagree": 0}}, "r²SCAN+rVV10 against r²SCAN": {"on_each_member's_sign": {"agree": 2, "disagree": 0}, "on_each_pair's_order": {"agree": 1, "disagree": 0}, "mean_difference": -0.135, "mean_absolute_difference_as_percent_of_the_mean_size": 2.3, "mean_absolute_difference_in_changes_between_members_as_percent_of_their_mean_size": 0.7}, "PBEsol against r²SCAN": {"on_each_member's_sign": {"agree": 2, "disagree": 0}, "on_each_pair's_order": {"agree": 1, "disagree": 0}, "mean_difference": -0.515, "mean_absolute_difference_as_percent_of_the_mean_size": 8.9, "mean_absolute_difference_in_changes_between_members_as_percent_of_their_mean_size": 5.6}, "RPBE against r²SCAN": {"on_each_member's_sign": {"agree": 2, "disagree": 0}, "on_each_pair's_order": {"agree": 1, "disagree": 0}, "mean_difference": 0.355, "mean_absolute_difference_as_percent_of_the_mean_size": 6.2, "mean_absolute_difference_in_changes_between_members_as_percent_of_their_mean_size": 2.1}}}]}